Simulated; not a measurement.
{"property": "local vibrational modes of a defect", "host": "monoclinic ZrO₂", "formula": "ZrO2", "defect": "Cl on a site of O paired with a vacancy of Zr", "symbol": "Cl_O–v_Zr", "charge": "-1", "space_group_of_the_host": "P2_1/c", "series": ["Local modes of Cl on a site of O paired with another defect, in monoclinic ZrO₂", "Local modes of Cl_O–v_Zr in monoclinic ZrO₂, by charge", "Local modes of Cl_O–v_Zr(-1) across hosts"], "method": "Every value is calculated by DFT, and not measured, in the plane-wave PAW program VASP 6.6.1, and is in the meta-GGA r²SCAN unless it's under another method's name. The cell has 72 sites, on the lattice of r²SCAN in our DFT code, with one mean-value k-point, a cutoff of 500 eV and the PAW files Cl_GW, O_GW_new and Zr_sv_GW. Its charge has a uniform background, and its forces no correction for that. Each run began with a rough one in PBEsol, from neutral atoms, whose mismatch in charge can set off a BRMIX warning there. The form and spin that it starts from were the lowest at this charge in HSE06, in a search of many sites, shapes and spins in our DFT code, on an earlier build, in which this charge is stable for some Fermi levels. That leaves out states whose carrier spreads into the host's bands. Such a search misses a lower form in about 4% of cases. r²SCAN relaxed that start, and moved the light atom (Cl#1) by ±0.02 Å along three axes. The other force constants began as the perfect supercell's in r²SCAN, with guessed springs for new bonds. Those that a local mode needs were then calculated, by further moves along it, until at least 95% of it lay along calculated moves. That analysis is by our own code. To compare methods, the screened hybrid HSE06 and the GGAs PBEsol and RPBE were each set to relax the defect in that cell, and to move one light atom there along its stiffest axis. All keep that one lattice. Each method's own would change its values. There is no dispersion term, spin–orbit coupling, temperature or zero-point expansion of the lattice.", "lab_check": "For modes of heavier atoms, r²SCAN passed a check against 45 measured lines in semiconductors, with none in an oxide. It found no mode for one. Its harmonic values of the rest were 2.0% off on average and 9% at worst, and its changes between defects in one host were 8% off, with the right sign in 269 of the 270 that were over 3%. HSE06 was about 2% off, and PBEsol and RPBE 3 to 4% too low. Over both H and heavier atoms, 45 isotope shifts were 4.6% off. Most of the measured lines were read in abstracts, reviews and tables, and no mode in a gap of the host's bands was among them.", "known_error": "In 95 defects in oxides, nitrides and other crystals with wide gaps, a cell of about twice this size changed local modes by 0.5% on average and 2.6% at most, but for one that relaxed otherwise. A 2×2×2 k-mesh changed those of about 120 defects by 0.2% on average and 3% at most. Harder PAW files at 950 eV changed 115 defects' modes by 0.5% on average and 7% at most. Moving every atom changed three defects' by at most 0.2%. A mode near a band's edge can count as local in one cell and not in another, and one can be missed if it's weakly localised, above all in a gap, or if it lies mostly on a displaced neighbour. Under 1,000 cm⁻¹ HSE06's values, which come from its forces, are now and then rough. ", "definitions": "A local mode here lies outside the perfect crystal's phonon bands (over 1% above their top, or in a gap and 2.5% clear of them), and has at least 30% of its kinetic energy on the light atoms and their neighbours. The defect's other atoms may have modes of their own, which are given apart, and only where they were calculated and lie over 2% above the bands. The point group is that of the atoms within about 3 Å of the defect, to 0.05 Å. Modes that it makes degenerate are given as one, at their mean, since the cell's shape and its k-points can split them, and can lower the point group too. Wavenumbers are harmonic unless they're called anharmonic, and are for each element's commonest isotope. Whether a mode shows in infrared absorption or Raman scattering isn't calculated. A light atom's force constants and own wavenumbers are with every other atom held, along its three principal axes, and aren't lines of a spectrum. Its quartiles are those of the wavenumbers among which its kinetic energy along that axis is shared once all atoms move. Inside the host's bands these are rough, since they rest mostly on the perfect crystal's force constants, and are no sharp lines. A small v is a vacancy.", "structure_in_r²SCAN": {"shape": "One Cl lies between the sites, with 1 O at 1.67 Å and 2 Zr at 2.93 to 3.25 Å. A 3-fold site of O is empty, 1.29 Å from the Cl. A 7-fold site of Zr is empty, 1.19 Å from the Cl. The two empty sites are 2.07 Å apart.", "point_group": "C1", "atoms_Å": {"Cl#1": "0.000 0.000 0.000", "O#2": "0.043 1.658 -0.179", "Zr#3": "1.298 -0.208 2.623", "Zr#4": "1.877 -2.647 -0.202"}, "largest_force_left_eV/Å": 0.002}, "electrons_in_r²SCAN": {"net_spin_μB": 0, "least_gap_within_one_spin_at_the_k_point_eV": 3.17, "energies_of_other_net_spins_above_it_unrelaxed_eV": {"2 μB": 2.76}}, "top_of_the_host's_phonon_bands_in_r²SCAN": "806 cm⁻¹, from the force constants of a perfect cell of 144 sites. Those lack the long-range field of the longest longitudinal optical waves, which may lie higher, or in a gap. Without that field a gap among the optical bands can also close, and a mode in it then isn't listed.", "local_modes": "In r²SCAN none was found about Cl#1, whose motion is shared among the host's own modes, or only weakly localised.", "light_atoms_in_r²SCAN": [{"atom": "Cl#1", "neighbours_Å": {"O#2": 1.668, "Zr#3": 2.934, "Zr#4": 3.251}, "principal_axes": [{"axis": "-0.04 -1.00 0.06", "force_constant_eV/Å²": 24.2, "own_wavenumber_cm⁻¹": 434, "quartiles_cm⁻¹": [170, 230, 580]}, {"axis": "0.32 0.05 0.95", "force_constant_eV/Å²": 5.07, "own_wavenumber_cm⁻¹": 199, "quartiles_cm⁻¹": [150, 160, 220]}, {"axis": "0.95 -0.06 -0.32", "force_constant_eV/Å²": 2.79, "own_wavenumber_cm⁻¹": 147, "quartiles_cm⁻¹": [120, 140, 150]}]}], "own_wavenumber_of_Cl#1_along_its_stiffest_axis": {"by_method_cm⁻¹": {"r²SCAN": 434, "HSE06": 469, "PBEsol": 425, "RPBE": 412}, "methods'_range_as_%_of_their_mean": 13.2}, "bonds_by_method_Å": {"Cl#1–O#2": {"r²SCAN": 1.668, "HSE06": 1.643, "PBEsol": 1.668, "RPBE": 1.687}}, "host_crystal": {"primitive_cell_Å": ["5.1534 0.0000 -0.0098", "0.0000 5.2249 0.0000", "-0.8617 0.0000 5.2606"], "supercell_matrices": {"72 sites": [[-1, 1, 1], [-1, -1, 1], [1, 0, 2]]}}, "run_times": ["r²SCAN relaxation, force constants and local modes, in VASP, in the small cell (71 atoms): 2,396 s on 16 vCPUs (AMD EPYC).", "HSE06 relaxation and displacements, in VASP, in the small cell (71 atoms): 2,548 s on 32 vCPUs (AMD EPYC).", "PBEsol relaxation and displacements, in VASP, in the small cell (71 atoms): 646 s on 16 vCPUs (Intel Xeon).", "RPBE relaxation and displacements, in VASP, in the small cell (71 atoms): 588 s on 16 vCPUs (Intel Xeon).", "r²SCAN single point at another spin, in VASP, in the small cell (71 atoms): 197 s on 16 vCPUs (AMD EPYC)."]}